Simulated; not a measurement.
{"material": "P6₃/mmc NiSb(10-11) on Pnma LaAsTe(001)", "family": "metals on semiconductors and insulators", "design": {"substrate": "LaAsTe", "film": "NiSb", "fit": 1}, "method": "One abrupt interface between two stoichiometric slabs in vacuum, at 0 K, with the film strained to the substrate. Indices are on the axes of each space group's standard setting. Each crystal was relaxed beforehand in r²SCAN+rVV10 in VASP. The learned potential PET-MAD ranked its faces and endings, and with D3 chose the arrangement, and but for magnetic metals and some other magnets set the film's thinning and inner displacements and each slab's far face, which DFT holds as they are. r²SCAN+rVV10 in our DFT code (PAW, 480 eV, dipole correction) relaxed up to 6 Å on each side of the interface, and the same atoms of each slab alone, for up to three pairs of endings. The values are those of the pair with the highest work of separation less the cost of its two cuts, which is the potential's less what the bare slabs gain in DFT. Band edges are those of the unstrained bulk crystals in HSE06, plus any spin–orbit shift, lined up by the atoms' potentials in each slab's middle, and followed to the interface along any field there. The spin–orbit shifts of LaAsTe are HSE06's own, on that build. They're how far the whole zone's edges move, against the mean potential, when the coupling is turned on.", "check_against_measurements": {"summary": "The barriers were compared with published measurements on 249 pairs, whatever face was measured and with a pair's two barriers related by its measured gap, and were 0.45 eV off for electrons and 0.53 for holes (root mean square), with the largest misses on wide gaps. Their differences between two substrates under one metal beat predicting none, though for electrons only narrowly without the gaps of over 5 eV, but those between two metals on one substrate didn't: they were 0.44 eV off against 0.38, though 70% of those measured at 0.2 eV or more had the right sign. The works were compared with those of 62 pairs, mostly from liquid drops on ceramics or glass and then raised by 28% (the median by which the solid metals' calculated surface energies exceed their liquids' measured surface tensions), and were 0.76 J/m² too high on average, most of all on nitrides, SiC and diamond, and their differences were worse than predicting none (1.04 against 0.54 J/m²). The dipole is unchecked. Where two metals' barriers were calculated to differ by 0.65 eV or more, the measured difference was typically a third of that, so a ranking of metals is the calculation's, and may not hold in real contacts. The 25 electron barriers that were calculated at 0.6 eV or less, with 1.5 eV or more for holes, were 0.5 eV too low on average. About a fifth of the library was added after this comparison: most of its magnets, ordered alloys and semimetals, every crystal of over 24 atoms, and those with Pr, Nd or a noble gas. Eleven electron barriers with those metals, seven of them Cr's, were then 0.77 eV off, or 0.43 without Cr on BN, which was 2.2 eV too low. Three more were stopped unfinished.", "properties": {"electron barrier": {"bar": "missed, with an error in a change of substrate of 0.63 eV, against a bar of 0.40 and 1.31 for predicting no change", "least_change_taken_as_resolved": "0.65 eV"}, "hole barrier": {"bar": "missed, with an error in a change of substrate of 0.80 eV, against a bar of 0.40 and 1.71 for predicting no change", "least_change_taken_as_resolved": "0.8 eV"}}, "failed": {"a barrier's change between two metals on one substrate": "an error of 0.44 eV, against a bar of 0.40 and 0.38 for predicting no change", "work of separation": "an error in a change of 1.04 J/m², against a bar of 0.45 and 0.54 for predicting no change"}}, "known_limit": "Against measurements of liquid metals on crystals with a gap, this method's works of separation did worse than predicting no change. They are those of ideal, clean faces, and can be many times the measured ones, above all on diamond, SiC and nitrides.", "warnings": ["Nothing tests how far the two crystals would react in time, or whether this interface could be grown. Other faces, endings or oxygen contents can give very different values."], "caution": "Some of these results are doubtful; see the notes after them.", "substrate": {"formula": "LaAsTe", "space_group": "Pnma", "lattice_lengths_A": [7.898, 4.183, 10.36], "face": "(001)", "cells_in_the_ending": 1, "outer_planes_before_relaxing": "LaTe, As at 1.2 Å, As at 2.0 Å", "on_the_relaxed_bare_face": "each element's outermost atom lies at a depth of 0.0 Å for Te, 0.5 Å for La and 1.2 Å for As", "hse06_gap_eV": 0.4, "r2scan_rvv10_gap_without_spin_orbit_coupling_eV": 0.27, "spin_orbit_coupling_included": true, "bare_ionisation_energy_eV": 4.13, "bare_electron_affinity_eV": 3.73}, "film": {"formula": "NiSb", "space_group": "P6_3/mmc", "lattice_lengths_A": [3.915, 3.915, 5.102], "face": "(10-11)", "cells_in_the_ending": 1, "outer_planes_before_relaxing": "Ni, NiSb at 1.3 Å, Sb at 1.6 Å, Ni at 2.8 Å", "on_the_relaxed_bare_face": "each element's outermost atom lies at a depth of 0.0 Å for Ni and 0.7 Å for Sb", "note": "The lattice lengths are the unstrained crystal's, and the bare levels the strained film's.", "bare_work_function_eV": 4.5}, "fit": "4 cells of NiSb(10-11) on 3 of LaAsTe(001), with [1-210] along [100], in 99.1 Å² and 170 atoms; the film is strained by +2.4% and +0.9% in the plane and −1.1% along its normal", "values": {"electron_barrier_eV": 0.2, "hole_barrier_eV": 0.2, "work_of_separation_J_per_m2": 1.39, "shortest_distance_across_A": 2.52, "interface_dipole_eV": 0.57}, "standard_errors": {}, "definitions": {"electron_barrier_eV": "The substrate's conduction edge less the Fermi level.", "hole_barrier_eV": "The Fermi level less the substrate's valence edge.", "work_of_separation_J_per_m2": "The energy to part the interface into two relaxed slabs, with the film still strained.", "shortest_distance_across_A": "The shortest distance between an atom of the substrate and one of the film.", "interface_dipole_eV": "How far joining raises the film's levels against the substrate's, from where a common vacuum level puts them."}, "search": ["the learned potential PET-MAD, with D3's dispersion, relaxed 32 placings of 2 pairs of endings, and has a work of separation of 1.45 J/m² for this one", "LaAsTe ends, before relaxing and in one cell of its face, in LaTe, As at 1.2 Å, As at 2.0 Å", "NiSb ends, before relaxing and in one cell of its face, in Ni, NiSb at 1.3 Å, Sb at 1.6 Å, Ni at 2.8 Å"], "other_endings": ["in the same DFT with NiSb ending in NiSb, Sb at 0.5 Å, Ni at 1.6 Å, NiSb at 2.9 Å, which ranks 0.44 J/m² behind: electron barrier 0.24 eV, hole barrier 0.16 eV, dipole +0.75 eV and work of separation 0.94 J/m², with a bare work function of 4.72 eV for NiSb and Ni–Te nearest across (its joined cell's furthest atom, of Ni, moved 0.30 Å)"], "bonding": "shortest distance across 2.52 Å (Ni–Te, the film's atom first); contacts within 1.17 times their covalent radii and 0.7 Å of both atoms' shortest: Ni–Te 5.0 per nm² at 2.52–2.70 Å, Ni–As 2.0 per nm² at 2.52–2.62 Å, Ni–La 5.0 per nm² at 2.71–3.07 Å, Sb–Te 1.0 per nm² at 2.89 Å, Sb–La 3.0 per nm² at 3.22–3.39 Å", "structure": {"cell_A": [[0.0, 7.898, 0.0], [-12.55, 0.0, 0.0], [0.0, 0.0, 51.84]], "symbols": "La Te As As Te La La Te As As Te La La Te As As Te La La Te As As Te La La Te As As Te La La Te As As Te La La Te As As Te La La Te As As Te La La Te As As Te La La Te As As Te La La Te As As Te La La Te As As Te La La Te As As Te La La Te As As Te La La Te As As Te La Sb Ni Sb Ni Sb Ni Sb Ni Sb Ni Sb Ni Sb Ni Sb Ni Sb Ni Sb Ni Sb Ni Sb Ni Sb Ni Sb Ni Sb Ni Sb Ni Sb Ni Sb Ni Sb Ni Sb Ni Sb Ni Sb Ni Sb Ni Sb Ni Sb Ni Sb Ni Sb Ni Sb Ni Sb Ni Sb Ni Sb Ni Sb Ni Sb Ni Sb Ni Sb Ni Sb Ni Sb Ni Sb Ni Sb Ni Sb Ni", "substrate_atoms": 90, "positions_from_the_learned_potential_A": [[-5.22, 5.45, 7.36], [-7.32, 3.26, 6.77], [-5.23, 0.6, 7.99], [-7.32, 7.23, 8.91], [-5.23, 4.53, 10.3], [-7.32, 2.13, 10.06], [-7.32, 6.13, 12.12], [-5.23, 0.73, 12.17], [-7.32, 3.25, 13.33], [-5.23, 4.65, 14.13], [-7.32, 7.17, 15.29], [-5.23, 1.76, 15.35], [-5.23, 5.71, 17.3], [-7.32, 3.22, 17.35], [-5.23, 0.7, 18.51], [-7.32, 7.2, 19.31], [-5.23, 4.68, 20.48], [-7.32, 2.18, 20.53], [-7.32, 6.13, 22.48], [-5.23, 0.73, 22.53], [-7.32, 3.25, 23.69], [-5.23, 4.65, 24.49], [-7.32, 7.17, 25.66], [-5.23, 1.76, 25.71], [-5.22, 5.75, 27.62], [-7.34, 3.43, 27.49], [-5.18, 0.6, 28.87], [-7.22, 7.26, 29.97], [-5.14, 4.67, 30.73], [-7.23, 2.35, 30.45], [-1.04, 5.45, 7.36], [-3.14, 3.26, 6.77], [-1.05, 0.6, 7.99], [-3.14, 7.23, 8.91], [-1.04, 4.53, 10.3], [-3.14, 2.13, 10.06], [-3.14, 6.13, 12.12], [-1.05, 0.73, 12.17], [-3.14, 3.25, 13.33], [-1.05, 4.65, 14.13], [-3.14, 7.17, 15.29], [-1.05, 1.76, 15.35], [-1.05, 5.71, 17.3], [-3.14, 3.22, 17.35], [-1.05, 0.7, 18.51], [-3.14, 7.2, 19.31], [-1.05, 4.68, 20.48], [-3.14, 2.18, 20.53], [-3.14, 6.13, 22.48], [-1.05, 0.73, 22.53], [-3.14, 3.25, 23.69], [-1.05, 4.65, 24.49], [-3.14, 7.17, 25.66], [-1.05, 1.76, 25.71], [-1.09, 5.67, 27.63], [-3.16, 3.24, 27.68], [-1.2, 0.59, 28.85], [-3.2, 7.2, 29.72], [-0.95, 4.45, 30.77], [-3.11, 2.09, 30.81], [-9.4, 5.45, 7.36], [-11.5, 3.26, 6.77], [-9.41, 0.6, 7.99], [-11.5, 7.23, 8.91], [-9.41, 4.53, 10.3], [-11.5, 2.13, 10.06], [-11.5, 6.13, 12.12], [-9.41, 0.73, 12.17], [-11.5, 3.25, 13.33], [-9.41, 4.65, 14.13], [-11.5, 7.17, 15.29], [-9.41, 1.76, 15.35], [-9.41, 5.71, 17.3], [-11.5, 3.22, 17.35], [-9.41, 0.7, 18.51], [-11.5, 7.2, 19.31], [-9.41, 4.68, 20.48], [-11.5, 2.18, 20.53], [-11.5, 6.13, 22.48], [-9.41, 0.73, 22.53], [-11.5, 3.25, 23.69], [-9.41, 4.65, 24.49], [-11.5, 7.17, 25.66], [-9.41, 1.76, 25.71], [-9.45, 5.81, 27.85], [-11.47, 3.3, 27.6], [-9.11, 0.62, 28.95], [-12.09, 7.03, 29.95], [-9.34, 4.63, 31.05], [-11.39, 1.97, 30.48], [-6.35, 0.7, 45.07], [-1.7, 0.7, 44.63], [-3.3, 2.67, 44.65], [-5.72, 2.68, 43.44], [-1.85, 0.7, 42.21], [-3.54, 2.68, 42.05], [-5.29, 0.7, 41.86], [-1.37, 2.68, 40.62], [-3.74, 2.68, 39.48], [-5.47, 0.7, 39.25], [-0.92, 0.7, 39.02], [-3.29, 0.7, 37.86], [-5.66, 0.71, 36.7], [-1.12, 0.69, 36.4], [-2.82, 2.67, 36.28], [-5.17, 2.63, 35.1], [-1.21, 0.63, 33.73], [-3.02, 2.71, 33.76], [-4.74, 0.7, 33.34], [-0.79, 2.77, 32.6], [-0.08, 2.67, 45.07], [-7.97, 2.67, 44.63], [-9.57, 4.65, 44.65], [-12.0, 4.65, 43.44], [-8.12, 2.68, 42.21], [-9.82, 4.65, 42.05], [-11.57, 2.68, 41.86], [-7.65, 4.65, 40.62], [-10.02, 4.65, 39.48], [-11.74, 2.68, 39.25], [-7.19, 2.68, 39.02], [-9.56, 2.68, 37.86], [-11.94, 2.69, 36.69], [-7.39, 2.66, 36.43], [-9.09, 4.65, 36.21], [-11.48, 4.69, 35.07], [-7.5, 2.56, 33.84], [-9.3, 4.63, 33.67], [-10.98, 2.65, 33.59], [-7.02, 4.65, 32.46], [-6.35, 4.65, 45.07], [-1.7, 4.65, 44.63], [-3.3, 6.62, 44.65], [-5.72, 6.62, 43.44], [-1.85, 4.65, 42.21], [-3.54, 6.63, 42.05], [-5.29, 4.65, 41.86], [-1.37, 6.63, 40.62], [-3.74, 6.63, 39.48], [-5.47, 4.65, 39.25], [-0.92, 4.65, 39.02], [-3.29, 4.65, 37.86], [-5.66, 4.65, 36.68], [-1.11, 4.68, 36.5], [-2.85, 6.64, 36.27], [-5.21, 6.7, 35.07], [-1.35, 4.77, 33.98], [-3.0, 6.69, 33.73], [-4.67, 4.69, 33.6], [-0.62, 6.54, 32.16], [-0.08, 6.62, 45.07], [-7.97, 6.62, 44.63], [-9.57, 0.7, 44.65], [-12.0, 0.7, 43.44], [-8.12, 6.63, 42.21], [-9.82, 0.7, 42.05], [-11.57, 6.63, 41.86], [-7.65, 0.7, 40.62], [-10.02, 0.7, 39.48], [-11.74, 6.63, 39.25], [-7.19, 6.63, 39.02], [-9.56, 6.63, 37.86], [-11.93, 6.62, 36.69], [-7.38, 6.62, 36.47], [-9.1, 0.69, 36.26], [-11.45, 0.68, 35.16], [-7.64, 6.6, 33.94], [-9.31, 0.69, 33.68], [-10.98, 6.67, 33.43], [-7.07, 0.47, 32.31]], "relaxed_positions_A": [[-5.22, 5.45, 7.36], [-7.32, 3.26, 6.77], [-5.23, 0.6, 7.99], [-7.32, 7.23, 8.91], [-5.23, 4.53, 10.3], [-7.32, 2.13, 10.06], [-7.32, 6.13, 12.12], [-5.23, 0.73, 12.17], [-7.32, 3.25, 13.33], [-5.23, 4.65, 14.13], [-7.32, 7.17, 15.29], [-5.23, 1.76, 15.35], [-5.23, 5.71, 17.3], [-7.32, 3.22, 17.35], [-5.23, 0.7, 18.51], [-7.32, 7.2, 19.31], [-5.23, 4.68, 20.48], [-7.32, 2.18, 20.53], [-7.32, 6.13, 22.48], [-5.23, 0.73, 22.53], [-7.32, 3.25, 23.69], [-5.23, 4.65, 24.49], [-7.32, 7.17, 25.66], [-5.23, 1.76, 25.71], [-5.23, 5.76, 27.61], [-7.34, 3.45, 27.49], [-5.16, 0.63, 28.85], [-7.18, 7.26, 29.95], [-5.12, 4.68, 30.76], [-7.24, 2.36, 30.46], [-1.04, 5.45, 7.36], [-3.14, 3.26, 6.77], [-1.05, 0.6, 7.99], [-3.14, 7.23, 8.91], [-1.04, 4.53, 10.3], [-3.14, 2.13, 10.06], [-3.14, 6.13, 12.12], [-1.05, 0.73, 12.17], [-3.14, 3.25, 13.33], [-1.05, 4.65, 14.13], [-3.14, 7.17, 15.29], [-1.05, 1.76, 15.35], [-1.05, 5.71, 17.3], [-3.14, 3.22, 17.35], [-1.05, 0.7, 18.51], [-3.14, 7.2, 19.31], [-1.05, 4.68, 20.48], [-3.14, 2.18, 20.53], [-3.14, 6.13, 22.48], [-1.05, 0.73, 22.53], [-3.14, 3.25, 23.69], [-1.05, 4.65, 24.49], [-3.14, 7.17, 25.66], [-1.05, 1.76, 25.71], [-1.1, 5.67, 27.61], [-3.16, 3.25, 27.67], [-1.21, 0.59, 28.85], [-3.21, 7.18, 29.71], [-0.87, 4.44, 30.8], [-3.09, 2.11, 30.81], [-9.4, 5.45, 7.36], [-11.5, 3.26, 6.77], [-9.41, 0.6, 7.99], [-11.5, 7.23, 8.91], [-9.41, 4.53, 10.3], [-11.5, 2.13, 10.06], [-11.5, 6.13, 12.12], [-9.41, 0.73, 12.17], [-11.5, 3.25, 13.33], [-9.41, 4.65, 14.13], [-11.5, 7.17, 15.29], [-9.41, 1.76, 15.35], [-9.41, 5.71, 17.3], [-11.5, 3.22, 17.35], [-9.41, 0.7, 18.51], [-11.5, 7.2, 19.31], [-9.41, 4.68, 20.48], [-11.5, 2.18, 20.53], [-11.5, 6.13, 22.48], [-9.41, 0.73, 22.53], [-11.5, 3.25, 23.69], [-9.41, 4.65, 24.49], [-11.5, 7.17, 25.66], [-9.41, 1.76, 25.71], [-9.45, 5.81, 27.82], [-11.47, 3.3, 27.6], [-9.08, 0.61, 28.94], [-12.1, 7.01, 29.94], [-9.35, 4.66, 31.09], [-11.37, 1.93, 30.48], [-6.38, 0.68, 45.12], [-1.72, 0.68, 44.68], [-3.32, 2.66, 44.7], [-5.75, 2.66, 43.49], [-1.87, 0.69, 42.26], [-3.57, 2.66, 42.1], [-5.32, 0.68, 41.91], [-1.4, 2.66, 40.67], [-3.76, 2.66, 39.53], [-5.49, 0.69, 39.3], [-0.94, 0.69, 39.07], [-3.31, 0.69, 37.91], [-5.68, 0.68, 36.73], [-1.12, 0.67, 36.46], [-2.82, 2.65, 36.33], [-5.18, 2.6, 35.14], [-1.26, 0.63, 33.75], [-3.02, 2.68, 33.82], [-4.71, 0.71, 33.37], [-0.75, 2.77, 32.69], [-0.1, 2.66, 45.12], [-8.0, 2.65, 44.68], [-9.6, 4.63, 44.7], [-12.02, 4.63, 43.49], [-8.14, 2.66, 42.26], [-9.84, 4.64, 42.1], [-11.59, 2.66, 41.91], [-7.67, 4.64, 40.67], [-10.04, 4.63, 39.53], [-11.76, 2.66, 39.3], [-7.21, 2.66, 39.07], [-9.59, 2.66, 37.91], [-11.96, 2.68, 36.71], [-7.4, 2.64, 36.46], [-9.12, 4.63, 36.26], [-11.52, 4.67, 35.06], [-7.49, 2.52, 33.84], [-9.31, 4.62, 33.7], [-10.94, 2.62, 33.6], [-7.04, 4.64, 32.49], [-6.38, 4.63, 45.12], [-1.72, 4.63, 44.68], [-3.32, 6.6, 44.7], [-5.75, 6.61, 43.49], [-1.87, 4.64, 42.26], [-3.57, 6.61, 42.1], [-5.32, 4.63, 41.91], [-1.4, 6.61, 40.67], [-3.76, 6.61, 39.53], [-5.49, 4.64, 39.3], [-0.94, 4.64, 39.07], [-3.31, 4.63, 37.91], [-5.68, 4.63, 36.71], [-1.11, 4.67, 36.55], [-2.86, 6.63, 36.33], [-5.24, 6.68, 35.09], [-1.39, 4.77, 33.99], [-3.02, 6.69, 33.82], [-4.66, 4.65, 33.62], [-0.62, 6.53, 32.17], [-0.1, 6.61, 45.12], [-8.0, 6.6, 44.68], [-9.6, 0.68, 44.7], [-12.02, 0.68, 43.49], [-8.14, 6.61, 42.26], [-9.84, 0.69, 42.1], [-11.59, 6.61, 41.91], [-7.67, 0.69, 40.67], [-10.04, 0.69, 39.53], [-11.76, 6.61, 39.3], [-7.21, 6.61, 39.07], [-9.59, 6.61, 37.91], [-11.93, 6.6, 36.71], [-7.39, 6.61, 36.53], [-9.11, 0.68, 36.29], [-11.47, 0.67, 35.19], [-7.65, 6.58, 33.98], [-9.3, 0.68, 33.75], [-10.98, 6.67, 33.45], [-7.02, 0.41, 32.34]], "largest_force_eV_per_A": 0.019}, "notes_on_the_results": {"warnings": ["The crystals have begun to react or mix, and the values include that. These atoms have lost at least half of their shortest bonds to their own crystal, and are bonded to the other: 1 As of LaAsTe (from As to Ni).", "The comparison with measurements had no search of the whole zone, and took every spin–orbit shift from r²SCAN, so it doesn't test how the edges of LaAsTe are found here."]}, "run_times": ["structure search with the learned potential PET-MAD and D3 (170 atoms): 185 s on 16 vCPUs (Intel Xeon).", "r²SCAN+rVV10 potentials and edges of a bulk crystal in our DFT code (12 atoms): 10 s on 16 vCPUs (Intel Xeon).", "HSE06 band edges of a bulk crystal in our DFT code (12 atoms): 24 s on 16 vCPUs (AMD EPYC).", "r²SCAN+rVV10 relaxation of a slab in our DFT code, 5 runs (80 to 170 atoms): 127 to 2,732 s each on 16 vCPUs (AMD EPYC, Intel Xeon).", "r²SCAN+rVV10 single point of a slab in our DFT code, 2 runs (170 atoms): 577 to 1,154 s each on 60 vCPUs (Intel Xeon).", "r²SCAN+rVV10 single point of a slab in our DFT code, 3 runs (80 to 90 atoms): 151 to 381 s each on 16 vCPUs (AMD EPYC, Intel Xeon).", "HSE06 band edges of LaAsTe, at listed points and over the zone, in our DFT code (12 atoms): 36 s on 16 vCPUs (AMD EPYC).", "HSE06 band edges of LaAsTe over the zone, without and with spin–orbit coupling, each started from r²SCAN, in our DFT code (12 atoms): 912 s on 16 vCPUs (Intel Xeon)."]}